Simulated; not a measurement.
{"material": "Fm-3m CoO(100) on P4₂/mnm FeGa₃(001)", "family": "junctions of semiconductors and insulators", "design": {"substrate": "FeGa3", "film": "CoO", "fit": 1}, "method": "Our DFT code. r²SCAN+rVV10 with PAW at 480 eV and a dipole correction, on two stoichiometric slabs that meet at one interface, in vacuum. A metal's slab is about 12 Å thick, and another's about 18 to 22 Å, or less in the densest crystals. The learned potential PET-MAD, with D3, thins the strained film, relaxes each slab's far face, and searches the placings of a few stored endings. It moves a magnetic metal, and some other magnets, only as a whole, and those thin as a usual metal does. For up to three pairs of endings, DFT then relaxes up to 6 Å on each side of the interface, with the rest of the film rigid, and the same atoms of each slab alone. The values are those of the pair with the highest work of separation less the cost of its two cuts, which is the potential's less what the bare slabs gain in DFT. Band edges are the unstrained bulk crystals' in HSE06, plus spin–orbit shifts from r²SCAN in VASP where an element is as heavy as Cu (in a magnet, only with Se, Br, Te or I). They are lined up by the atoms' potentials in each slab's middle, and followed to the interface along any field there. Where a metal's carriers enter r²SCAN's own bands, they are read just behind the relaxed atoms. The crystals were relaxed once beforehand in VASP's r²SCAN+rVV10, and PET-MAD ranked their faces.", "check_against_measurements": {"summary": "The valence offsets were compared with published measurements on 103 pairs, whatever face was measured, and the conduction offsets on 40, many of them derived from measured gaps. They were 0.91 and 0.93 eV off (root mean square). Half of the valence offsets were within 0.38 eV, but 19 missed by over 1 eV, and the worst by 3.9 eV. Sorted afterwards, those with a face that is said to be made neutral by a partly filled plane, or with a warning of a field, did no better than predicting no change, and those with a gap of over 6 eV were about 1.2 eV off. The work and the dipole are unchecked. About a fifth of the library was added after this comparison: most of its magnets, ordered alloys and semimetals, every crystal of over 24 atoms, and those with Pr, Nd or a noble gas.", "properties": {"valence offset": {"bar": "missed, with a mean error in a change of 0.92 eV, against a bar of 0.35 and 1.76 for predicting no change", "least_change_taken_as_resolved": "0.95 eV"}, "conduction offset": {"bar": "missed, with a mean error in a change of 0.70 eV, against a bar of 0.35 and 1.42 for predicting no change", "least_change_taken_as_resolved": "0.95 eV"}}}, "known_limit": "Our DFT code often warns that a k-mesh, which is shifted off Γ, lacks the crystal's symmetry. For 107 bulk crystals with that warning, the HSE06 gaps were within 0.1 eV of VASP's. Its effect on the slabs is untested.", "no_result": "The electrons did not reach self-consistency.", "run_times": ["structure search with the learned potential PET-MAD and D3 (144 atoms): 371 s on 16 vCPUs (AMD EPYC).", "r²SCAN+rVV10 potentials and edges of a bulk crystal in our DFT code, 2 runs (4 to 16 atoms): 7 to 25 s each on 16 vCPUs (AMD EPYC).", "HSE06 band edges of a bulk crystal in our DFT code (16 atoms): 9 s on 60 vCPUs (AMD EPYC).", "HSE06 band edges of a bulk crystal in our DFT code (4 atoms): 16 s on 16 vCPUs (Intel Xeon).", "r²SCAN+rVV10 relaxation of a slab in our DFT code (144 atoms): 4,568 s on 60 vCPUs (AMD EPYC).", "r²SCAN+rVV10 relaxation of a slab in our DFT code, with no result, 2 runs: 10,475 to 12,556 s each on 60 vCPUs (AMD EPYC).", "r²SCAN+rVV10 relaxation of a slab in our DFT code, 3 runs (56 to 88 atoms): 117 to 610 s each on 16 vCPUs (AMD EPYC).", "r²SCAN+rVV10 single point of a slab in our DFT code, 3 runs (56 to 88 atoms): 40 to 202 s each on 16 vCPUs (AMD EPYC)."]}